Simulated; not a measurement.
{"formula": "InCr5Se8", "space_group": "Cm", "property": "surface energy and band edges", "of": {"face": "(3 0 -2)", "terminations": ["Se (out of InSe3), with Cr (out of CrSe) at 0.34 Å, Se (out of Cr2Se) at 0.59 Å, half a plane of Se at 0.85 Å, InSe2 (out of InSe3) at 2.15 Å, Cr at 2.28 Å, Cr (out of CrSe) at 2.39 Å, Cr at 2.50 Å, CrSe (out of Cr2Se) at 2.68 Å, Se at 2.79 Å, half a plane of Se at 2.91 Å and InSe3 at 4.19 Å beneath it as cut", "half a plane of Se, with Cr (out of Cr2Se) at 0.33 Å, Se (out of CrSe) at 0.56 Å, Se (out of InSe3) at 0.82 Å, half a plane of Se at 2.06 Å, Se at 2.19 Å, 2 Cr (out of Cr2Se) at 2.33 Å, Cr at 2.48 Å, Se (out of CrSe) at 2.61 Å, Cr at 2.71 Å, InSe2 (out of InSe3) at 2.82 Å and 2 Se at 4.13 Å beneath it as cut"]}, "method": {"name": "r²SCAN on a slab", "program": "dft"}, "notes": ["The cut isn't flat, but goes round some atoms.", "The cut breaks 9.4 In–Se (3.26 to 3.68 Å) and 5.4 Cr–Se (2.48 to 2.57 Å) bonds per nm², for the two new faces together.", "The slab's two sides differ, so its energy and stress are their means, and any pair of numbers is in the order of the terminations.", "The slab is bare and stoichiometric. A learned potential (PET-OMat) chose its cut and starting positions, from which r²SCAN relaxed it, with its middle held.", "The remaining notes are on the crystal's structure and ground state.", "r²SCAN can choose the wrong magnetic order, or give one to a crystal that really has none."], "caution": "Some of these results are doubtful; see the notes after them.", "values": {"mean_surface_energy_J_per_m2": null, "ionisation_energy_eV": null, "electron_affinity_eV": null}, "structure": {"cell": {"a": 19.065, "b": 3.656, "c": 9.079, "beta": 105.31}, "sites": [["In", "2a", 0, 0, 0], ["Cr", "2a", 0.1276, 0, 0.4666], ["Cr", "2a", 0.1737, 0, 0.8247], ["Cr", "2a", 0.4682, 0, 0.4909], ["Cr", "2a", 0.7649, 0, 0.1588], ["Cr", "2a", 0.8127, 0, 0.5198], ["Se", "2a", 0.045, 0, 0.6417], ["Se", "2a", 0.2318, 0, 0.3382], ["Se", "2a", 0.2973, 0, 0.0021], ["Se", "2a", 0.3867, 0, 0.6706], ["Se", "2a", 0.5531, 0, 0.314], ["Se", "2a", 0.6394, 0, 0.9819], ["Se", "2a", 0.7078, 0, 0.6492], ["Se", "2a", 0.8924, 0, 0.3397]], "relaxed_in": "r²SCAN", "starting_structure": "a guess, made by putting other elements into another crystal's structure, and relaxing or resizing it with learned potentials", "slab": {"atoms": 84, "thickness_A": 12.3, "surface_cell": {"a": 3.66, "b": 40.59, "gamma": 90.0}}}, "ground_state": {"method": "r²SCAN", "program": "dft", "energy_above_hull_meV_per_atom": 15, "magnetic_order": "ferromagnetic"}, "notes_on_the_results": {"notes": ["More than 3.5 Å below the face, neighbouring atoms move 1.4 Å against each other as the slab relaxes, so it may no longer be a piece of this crystal. So its figures are unreliable, and none is given as a value.", "The remaining notes are on the crystal's structure and ground state.", "The gap depends on the magnetic order: on the k-points of the final runs in r²SCAN, an order with opposed spins at +3.2 meV per Cr has a gap about 0.4 eV wider than the given order's.", "Without a U, the gap in r²SCAN of a compound with moments on an open d shell can be several times too narrow."], "on_the_method": {"known_error": "None applies, since it gives no value."}}, "run_times": {"this_property": ["The learned potential PET-OMat, first guess at the structure, which DFT may not use (14 atoms): 8 s on 4 vCPUs (Intel Xeon).", "The learned potential PET-OMat, screening and relaxations of candidate slabs, 5 runs (at most 96 atoms): from 86 s (1 face) to 4.8 min (15 faces) on 16 vCPUs, summing to 11 min.", "r²SCAN single point, 27 runs (spin-polarised): from 33 s (14 atoms, 136 k-points) to 13 min (126 atoms, 8 k-points, cell with vacuum) on 16 vCPUs, summing to 2.2 h.", "r²SCAN single point, 4 runs (spin-polarised, cell with vacuum): from 10 min (126 atoms, 18 k-points) to 47 min (126 atoms, 30 k-points) on 32 vCPUs (Intel Xeon), summing to 96 min.", "r²SCAN relaxation in a fixed cell, 7 runs (spin-polarised, cell with vacuum): from 2.4 min (42 atoms, 20 k-points, 2 steps) to 8.8 min (84 atoms, 7 k-points, 5 steps) on 16 vCPUs, summing to 41 min.", "r²SCAN relaxation in a fixed cell (126 atoms, 8 k-points, spin-polarised, cell with vacuum, 11 steps): 9.4 min on 32 vCPUs (AMD EPYC).", "HSE06 single point with band energies, 2 runs (14 atoms, 36 k-points, bands at 6 k-points, spin-polarised): 1.7 to 2.3 min each on 16 vCPUs (AMD EPYC).", "PBEsol+U single point, 6 runs (14 atoms, 10 k-points, spin-polarised): 20 to 25 s each on 4 vCPUs (AMD EPYC), summing to 2.4 min.", "PBEsol+U search for the lowest filling of the orbitals (14 atoms, 10 k-points, spin-polarised, light settings): 24 s on 4 vCPUs (AMD EPYC).", "r²SCAN single point with band energies (14 atoms, 36 k-points, bands at 1 k-point, spin-polarised): 30 s on 4 vCPUs (AMD EPYC).", "r²SCAN single point with band energies (14 atoms, 80 k-points, bands at 1 k-point, spin-polarised): 23 s on 16 vCPUs (AMD EPYC).", "HSE06 single point (42 atoms, 12 k-points, spin-polarised, cell with vacuum): 18 min on 16 vCPUs (AMD EPYC).", "Together these used 111 vCPU-hours.", "These runs were for 8 cuts of its faces together."]}}